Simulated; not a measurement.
{"property": "local vibrational modes of a defect", "host": "zinc-blende GaAs", "formula": "GaAs", "defect": "a vacancy of As paired with an interstitial H", "symbol": "v_As–H_i", "charge": "+2", "space_group_of_the_host": "F-43m", "series": ["Local modes of an interstitial H paired with another defect, in zinc-blende GaAs", "Local modes of v_As–H_i in zinc-blende GaAs, by charge", "Local modes of v_As–H_i(+2) across hosts"], "method": "Every value is calculated by DFT, and not measured, in the plane-wave PAW program VASP 6.6.1, and is in the meta-GGA r²SCAN unless it's under another method's name. The cell has 64 sites, on the lattice of r²SCAN in our DFT code, with a shifted 2×2×2 k-mesh, a cutoff of 500 eV and the PAW files As_GW, Ga_d_GW and H_GW. Its charge has a uniform background, and its forces no correction for that. Each run began with a rough one in PBEsol, from neutral atoms, whose mismatch in charge can set off a BRMIX warning there. The form and spin that it starts from were the lowest at this charge in HSE06, in a search of many sites, shapes and spins in our DFT code, on an earlier build, in which this charge is stable for some Fermi levels. That leaves out states whose carrier spreads into the host's bands. Such a search misses a lower form in about 4% of cases. r²SCAN relaxed that start, and moved the light atom (H#1) by ±0.02 Å along three axes. The other force constants began as the perfect supercell's in r²SCAN, with guessed springs for new bonds. Those that a local mode needs were then calculated, by further moves along it, until at least 95% of it lay along calculated moves. That analysis is by our own code. To compare methods, r²SCAN, the screened hybrid HSE06 and the GGAs PBEsol and RPBE were each set to relax the defect in a cell of 64 sites with one k-point, and to move it there along the highest of those modes, up to three (only the highest of a degenerate set), allowing for a small change in their shape. All keep that one lattice. Each method's own would change its values. A stretch's anharmonic levels solve Schrödinger's equation on r²SCAN's curve along that mode alone. That leaves out its coupling to bends, rotation and the neighbours' own motion, which matters most for H between two atoms or in a strong hydrogen bond. There is no dispersion term, spin–orbit coupling, temperature or zero-point expansion of the lattice.", "lab_check": "For modes of H, r²SCAN passed a check against 43 measured lines, mostly stretches, in Si, Ge, III–V and II–VI compounds and oxides. Taking the anharmonic fundamental where one is given, it was 3.3% off on average and 12% at worst, and its changes between defects in one host were 15% off, with the right sign in all 61 that were over 3%. Ten of those stretches have only a harmonic value, which was 5% too high on average. With the same anharmonic shifts, HSE06 was about 4% off (mostly too high), PBEsol 6% (mostly too low) and RPBE 3%. Over both H and heavier atoms, 45 isotope shifts were 4.6% off. Most of the measured lines were read in abstracts, reviews and tables, and no mode in a gap of the host's bands was among them.", "known_error": "No larger cell was tried in this host. In silicon, a cell of this size with this k-mesh mostly gave wavenumbers up to 3% lower than one of 216 sites, and another structure for H beside Pt or Ag. Harder PAW files at 950 eV changed 115 defects' modes by 0.5% on average and 7% at most. Moving every atom changed three defects' by at most 0.2%. A mode near a band's edge can count as local in one cell and not in another, and one can be missed if it's weakly localised, above all in a gap, or if it lies mostly on a displaced neighbour. Under 1,000 cm⁻¹ HSE06's values, which come from its forces, are now and then rough. ", "definitions": "A local mode here lies outside the perfect crystal's phonon bands (over 1% above their top, or in a gap and 2.5% clear of them), and has at least 30% of its kinetic energy on the light atoms and their neighbours. The defect's other atoms may have modes of their own, which are given apart, and only where they were calculated and lie over 2% above the bands. The point group is that of the atoms within about 3 Å of the defect, to 0.05 Å. Modes that it makes degenerate are given as one, at their mean, since the cell's shape and its k-points can split them, and can lower the point group too. Wavenumbers are harmonic unless they're called anharmonic, and are for each element's commonest isotope. Whether a mode shows in infrared absorption or Raman scattering isn't calculated. A light atom's force constants and own wavenumbers are with every other atom held, along its three principal axes, and aren't lines of a spectrum. Its quartiles are those of the wavenumbers among which its kinetic energy along that axis is shared once all atoms move. Inside the host's bands these are rough, since they rest mostly on the perfect crystal's force constants, and are no sharp lines. A small v is a vacancy.", "structure_in_r²SCAN": {"shape": "One H lies between the sites, with 1 Ga at 1.61 Å. A 4-fold site of As is empty, 0.72 Å from the H.", "point_group": "C3v", "atoms_Å": {"H#1": "0.000 0.000 0.000", "Ga#2": "-0.928 0.928 0.928"}, "largest_force_left_eV/Å": 0.009}, "electrons_in_r²SCAN": {"net_spin_μB": 0, "least_gap_within_one_spin_at_the_k_point_eV": 1.24, "energies_of_other_net_spins_above_it_unrelaxed_with_64_sites_and_one_k_point_eV": {"2 μB": 1.53}}, "top_of_the_host's_phonon_bands_in_r²SCAN": "285 cm⁻¹, from the force constants of a perfect cell of 216 sites. Those lack the long-range field of the longest longitudinal optical waves, which may lie higher, or in a gap. Without that field a gap among the optical bands can also close, and a mode in it then isn't listed.", "local_modes": [{"r²SCAN_wavenumber_cm⁻¹": 1641, "degeneracy": 1, "lies": "476% above the host's phonon bands", "motion": "It mainly stretches Ga#2–H#1.", "shares_of_its_kinetic_energy": {"H#1": 0.99}, "moves_for_a_longest_of_1": {"H#1": "0.58 -0.58 -0.58"}, "changes_of_bonds_with_those_moves": {"H#1–Ga#2": 1.01}, "direction_of_H#1's_move": "0° from a ⟨111⟩ direction", "isotopes_in_r²SCAN": [{"change": "D in place of H at H#1", "wavenumber_cm⁻¹": 1169, "shift_cm⁻¹": -472.9, "ratio_of_H's_to_D's": 1.405}], "anharmonic_in_r²SCAN": {"fundamental_cm⁻¹": 1544, "change_from_the_harmonic_%": -6.0, "first_overtone_cm⁻¹": 2989, "fundamental_with_D_cm⁻¹": 1119, "ratio_of_H's_to_D's": 1.379, "change_in_Ga#2–H#1_in_Å_and_energy_in_eV": ["-0.366 1.273", "-0.183 0.228", "0.000 0.000", "0.183 0.122", "0.366 0.365", "0.549 0.625", "0.732 0.856"]}, "by_method_with_64_sites_and_one_k_point_cm⁻¹": {"r²SCAN": 1628, "HSE06": 1624, "PBEsol": 1553, "RPBE": 1518}, "methods'_range_as_%_of_their_mean": 6.9}, {"r²SCAN_wavenumber_cm⁻¹": 522, "degeneracy": 2, "split_in_this_cell_into_cm⁻¹": [523, 522], "lies": "83% above the host's phonon bands", "motion": "H#1 moves across its bond to Ga#2: a bend, or wag.", "shares_of_its_kinetic_energy": {"H#1": 0.97}, "isotopes_in_r²SCAN": [{"change": "D in place of H at H#1", "wavenumber_cm⁻¹": 376, "shift_cm⁻¹": -146.9, "ratio_of_H's_to_D's": 1.391}], "by_method_with_64_sites_and_one_k_point_cm⁻¹": {"r²SCAN": 504, "HSE06": 509, "PBEsol": 449, "RPBE": 461}, "methods'_range_as_%_of_their_mean": 12.3}], "light_atoms_in_r²SCAN": [{"atom": "H#1", "neighbours_Å": {"Ga#2": 1.607}, "principal_axes": [{"axis": "-0.58 0.58 0.58", "force_constant_eV/Å²": 9.86, "own_wavenumber_cm⁻¹": 1631, "quartiles_cm⁻¹": [1640, 1640, 1640]}, {"axis": "0.77 0.62 0.15", "force_constant_eV/Å²": 0.99, "own_wavenumber_cm⁻¹": 516, "quartiles_cm⁻¹": [520, 520, 520]}, {"axis": "0.27 -0.53 0.80", "force_constant_eV/Å²": 0.99, "own_wavenumber_cm⁻¹": 516, "quartiles_cm⁻¹": [520, 520, 520]}], "harmonic_zero_point_energy_saved_by_D_meV": 48}], "bonds_by_method_with_64_sites_and_one_k_point_Å": {"H#1–Ga#2": {"r²SCAN": 1.611, "HSE06": 1.612, "PBEsol": 1.621, "RPBE": 1.631}}, "host_crystal": {"primitive_cell_Å": ["2.8340 -2.8341 0.0000", "-2.8340 0.0000 -2.8340", "2.8340 2.8341 0.0000"], "supercell_matrices": {"64 sites": [[2, 4, 2], [2, 0, 2], [2, 0, -2]]}}, "run_times": ["r²SCAN relaxation, force constants and local modes, in VASP, in the small cell, on a 2×2×2 k-mesh (64 atoms): 4,803 s on 32 vCPUs (AMD EPYC).", "r²SCAN relaxation and displacements, in VASP, in the small cell (64 atoms): 793 s on 16 vCPUs (AMD EPYC).", "HSE06 relaxation and displacements, in VASP, in the small cell (64 atoms): 1,620 s on 32 vCPUs (AMD EPYC).", "PBEsol relaxation and displacements, in VASP, in the small cell (64 atoms): 446 s on 16 vCPUs (AMD EPYC).", "RPBE relaxation and displacements, in VASP, in the small cell (64 atoms): 569 s on 16 vCPUs (AMD EPYC).", "r²SCAN single point at another spin, in VASP, in the small cell (64 atoms): 188 s on 32 vCPUs (AMD EPYC)."]}